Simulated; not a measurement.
{"property": "nucleation of a metal on a surface: a small cluster, flat against heaped", "metal": "Au", "atoms": 6, "substrate": "bare GaN(10-10)", "series": ["Au clusters on bare GaN(10-10), by the number of atoms", "Clusters of 6 atoms on bare GaN(10-10), by the metal", "Clusters of 6 Au atoms, by the substrate"], "slab": "The slab was cut from the bulk crystal, with 4 bilayers and a bare, relaxed back. The lowest 2 are held. Its cell has 96 atoms.", "method": "Plane-wave PAW DFT, with a dipole correction, a 2×2 k-mesh and 0.03 eV of Gaussian smearing, from which the energies are extrapolated to none. r²SCAN+rVV10 (cutoff 510 eV) chose the structures. PBEsol (510 eV) and rev-vdW-DF2 (510 eV) relaxed those again wherever they give a value, with no wider search. All are on r²SCAN+rVV10's lattice. HSE06+D3(BJ) (510 eV) gives single points on r²SCAN+rVV10's structures. In the DFT code each final energy had a search for lower electronic states with collinear spins, which doesn't try every magnetic order. There is no spin–orbit, zero-point or thermal term, and no vibrations were calculated. The free atom is in each method's lowest state, which needn't be the real atom's.", "search": "The learned potentials PET-MAD-S v1.6.0 and PET-OMat-S v1.0.0 (with D3) and a third one relaxed 490 random, grown and altered starts, and any that split or came within 4.3 Å of its periodic image was dropped. r²SCAN+rVV10 at 450 eV on a 1×1 k-mesh shifted off Γ began to relax 20 of their low structures, and went on with 8, of which 4 had the full settings. A potential also chose some of the relaxations' steps, but every structure here ends on DFT's own forces (at most 0.06 eV/Å, or 0.08 in the other relaxed methods).", "definitions": "A cluster is heaped if an atom sits on top of others, or stands over 1.2 Å above one and clearly further from the slab, so an upright one counts. Any other is called flat, and can be tilted, puckered or even three-dimensional. Either may be a saddle. One under which a bond of the slab has parted counts apart, as reacted. Reactions, alloying and defects weren't searched for. But for their difference, the energies are of the lower of flat and heaped, and a positive binding is a gain.", "known_errors": "This method missed our own marks against measurements. In r²SCAN+rVV10, dimers' binding on metals had a median error of 47% (0.09 eV; always guessing the measured median gives 34%), too strong in 6 of 14, with the right sign in 10 of 11 changes over 0.1 eV. Lone atoms' binding, nearly all on metals, had a median error of 26% (0.53 eV; always guessing the measured median gives 15%), too strong in 21 of 26, with the right sign in 48 of 62 changes over 0.1 eV. Whether the flat cluster of six is the lower gave the observed wetting in 50 of 59 pairs, and wrongly said 'wets' in 9 and 'does not wet' in 0, while guessing that metals alone are wetted gets 50. No nitride, silica or passivated face was among these. A search of twice the effort from another seed, on 25 random pairs of this sort, ended over 0.1 eV lower for 8 of 129 structures and as much higher for 1 (by at most 1.2 eV, or 11% of that one's binding against free atoms). It found 6 forms that the first hadn't, and missed 3. With a denser mesh (and a metal one layer thicker) or a wider sheet, the binding per atom of 12 clusters of four against free atoms moved by at most 0.09 eV (2%). Heaped less flat moved by at most 0.11 eV (10% of its mean size), but for one case whose new search missed the lowest heap, by 2.0 eV.", "doubts": ["Some of these results are doubtful; see the notes after them."], "energies_eV": {"heaped less flat, for the whole cluster (positive if flat is lower)": {"r²SCAN+rVV10": -0.11, "PBEsol": -0.24, "rev-vdW-DF2": -0.2, "HSE06+D3(BJ)": -0.04}, "binding per atom, against lone adatoms": {"r²SCAN+rVV10": 0.81, "PBEsol": 0.93, "rev-vdW-DF2": 0.8, "HSE06+D3(BJ)": 0.84}, "binding of the last atom, against a lone adatom": {"r²SCAN+rVV10": 0.94, "PBEsol": 1.09, "rev-vdW-DF2": 0.98}, "energy per atom over the bulk metal": {"r²SCAN+rVV10": 0.72, "PBEsol": 0.69, "rev-vdW-DF2": 0.57}, "binding per atom, against free atoms": {"r²SCAN+rVV10": 3.1, "PBEsol": 3.04, "rev-vdW-DF2": 2.8, "HSE06+D3(BJ)": 2.84}, "binding against two clusters, of 4 and 2 atoms": {"r²SCAN+rVV10": 0.7, "PBEsol": 0.7, "rev-vdW-DF2": 0.55, "HSE06+D3(BJ)": 0.73}, "binding against two clusters, of 3 and 3 atoms": {"r²SCAN+rVV10": 1.07, "PBEsol": 1.44, "rev-vdW-DF2": 1.1}}, "agreement_on_the_sign": {"heaped less flat, for the whole cluster (positive if flat is lower)": "too close to tell, as a value is within 0.05 eV of zero", "binding per atom, against lone adatoms": "all 4 methods agree"}, "structures_in_r²SCAN+rVV10": {"surface_cell_ang": [[10.85, 0.0], [-4.94, 9.09]], "flat": {"shape": "planar", "raised_atoms": 0, "distances_between_neighbours_ang": [2.61, 2.67, 2.68, 2.72, 2.83, 2.87, 2.88, 2.92], "each_atom's_nearest_in_the_slab_ang": ["N 2.17", "Ga 2.56", "N 2.16", "Ga 2.45", "N 2.52, Ga 2.54", "Ga 2.53, N 2.65"], "heights_over_the_clean_slab's_highest_atom_but_H_ang": [1.64, 2.29, 1.73, 2.21, 2.01, 2.22], "largest_move_of_a_slab_atom_but_H_ang": 0.42, "bader_charge_e": -0.39, "atoms'_Hirshfeld_moments_muB": [0.0, 0.0, 0.0, 0.0, 0.0, 0.0], "moment_of_the_cell_muB": 0.0, "highest_filled_and_lowest_empty_level_on_the_mesh_from_the_vacuum_eV": [-5.35, -3.91], "binding_within_the_cluster_lifted_off_and_frozen_eV": 10.07, "binding_of_that_frozen_cluster_to_the_slab_eV": 8.43, "distance_to_its_periodic_image_ang": 4.4, "atoms_from_its_middle_ang": ["Au 3.61 0.56 -0.38", "Au 0.82 0.28 0.28", "Au -0.81 -1.97 -0.28", "Au -3.69 -1.90 0.20", "Au 1.99 2.66 -0.01", "Au -1.91 0.35 0.20"], "nearest_slab_atoms_ang": ["N -0.69 -3.33 -1.97", "N 4.83 -0.28 -1.96", "Ga -5.01 -1.93 -1.87", "N 2.42 4.18 -1.98", "Ga -2.27 -0.45 -2.17", "Ga 3.29 2.53 -2.18", "Ga 0.50 1.10 -2.13", "N -3.15 1.20 -1.98", "Ga 3.16 -0.53 -2.93", "Ga 0.41 -1.99 -2.90", "N 2.23 1.17 -3.02", "N -0.37 2.73 -2.03", "N -3.35 -1.83 -2.94", "N -0.53 -0.31 -2.97", "N 2.09 -1.83 -2.06", "Ga 0.72 4.04 -2.83", "Ga -2.45 -3.54 -2.79"]}, "heaped": {"shape": "three-dimensional", "raised_atoms": 1, "distances_between_neighbours_ang": [2.54, 2.55, 2.56, 2.67, 2.72, 2.84, 2.88, 3.51], "each_atom's_nearest_in_the_slab_ang": ["N 2.20", "N 2.07", "Ga 2.52", "Ga 3.00", "N 2.18, Ga 2.51", "N 4.57"], "heights_over_the_clean_slab's_highest_atom_but_H_ang": [1.61, 1.92, 2.4, 2.87, 1.68, 4.37], "largest_move_of_a_slab_atom_but_H_ang": 0.33, "bader_charge_e": -0.37, "atoms'_Hirshfeld_moments_muB": [0.0, 0.0, 0.0, 0.0, 0.0, 0.0], "moment_of_the_cell_muB": 0.0, "highest_filled_and_lowest_empty_level_on_the_mesh_from_the_vacuum_eV": [-5.61, -4.08], "binding_within_the_cluster_lifted_off_and_frozen_eV": 10.74, "binding_of_that_frozen_cluster_to_the_slab_eV": 7.88, "distance_to_its_periodic_image_ang": 6.0, "atoms_from_its_middle_ang": ["Au -1.69 -3.15 -0.87", "Au -1.26 1.82 -0.56", "Au -0.70 -0.92 -0.08", "Au 1.28 0.87 0.40", "Au 2.99 -0.60 -0.79", "Au -0.62 1.98 1.90"], "nearest_slab_atoms_ang": ["N -1.35 1.34 -2.57", "N 3.92 -1.70 -2.43", "N -1.68 -4.70 -2.43", "Ga 2.29 1.19 -2.41", "Ga -0.46 -0.37 -2.53", "Ga -3.18 -1.81 -2.51", "Ga -0.55 -3.39 -3.37", "Ga 2.19 -1.89 -3.31", "N -1.49 -1.69 -3.46", "Ga -0.19 2.65 -3.34", "N 1.26 -0.18 -3.37", "Ga 5.05 -0.37 -3.26", "N 1.13 -3.24 -2.52", "N 4.06 1.33 -3.31", "Ga -3.08 1.09 -3.31"]}}, "states_in_HSE06+D3(BJ)": {"flat": {"moment_of_the_cell_muB": 0.0, "highest_filled_and_lowest_empty_level_on_the_mesh_from_the_vacuum_eV": [-5.37, -3.54]}, "heaped": {"moment_of_the_cell_muB": 0.0, "highest_filled_and_lowest_empty_level_on_the_mesh_from_the_vacuum_eV": [-5.78, -3.66]}, "clean slab": {"band_edges_from_the_vacuum_on_a_2x2_mesh_through_Gamma_eV": [-6.27, -3.46]}, "D3's_part_of_heaped_less_flat_which_can_jump_with_coordination_eV": 0.4}, "lone_adatom": {"binding_against_the_free_atom_eV": {"r²SCAN+rVV10": 2.3, "PBEsol": 2.11, "rev-vdW-DF2": 2.0, "HSE06+D3(BJ)": 2.0}, "in_r²SCAN+rVV10": {"each_atom's_nearest_in_the_slab_ang": ["N 2.20, Ga 2.51"], "heights_over_the_clean_slab's_highest_atom_but_H_ang": [1.69], "largest_move_of_a_slab_atom_but_H_ang": 0.28, "bader_charge_e": -0.12, "atoms'_Hirshfeld_moments_muB": [0.5], "moment_of_the_cell_muB": 1.0, "highest_filled_and_lowest_empty_level_on_the_mesh_from_the_vacuum_eV": [-5.32, -4.31]}}, "free_atom's_unpaired_electrons": {"r²SCAN+rVV10": 1.0, "PBEsol": 1.0, "rev-vdW-DF2": 1.0, "HSE06+D3(BJ)": 1.0}, "bulk_metal_cohesive_energy_eV": {"r²SCAN+rVV10": 3.82, "PBEsol": 3.73, "rev-vdW-DF2": 3.37}, "clean_slab_in_r²SCAN+rVV10": {"band_edges_from_the_vacuum_on_a_2x2_mesh_through_Gamma_eV": [-5.87, -3.91]}, "other_runs": "Those of the lone adatom, the clean slab and the other references are in this pair's record of two atoms, and each smaller cluster's in its own.", "notes_on_the_results": {"doubts": ["With 4, 5 and 6 Au a learned potential gave a lower structure that came too near its periodic image, such as an endless chain, so a larger cell may hold a lower and longer shape."]}, "run_times": ["relaxations with a learned potential, and not DFT, 5 runs (102 atoms): 1 to 35 s each on one shared H100.", "search for a cluster's structures on the learned potential PET-MAD-S v1.6.0 (102 atoms): 402 s on 8 vCPUs (Intel Xeon).", "search for a cluster's structures on the learned potential PET-OMat-S v1.0.0 (102 atoms): 334 s on 8 vCPUs (Intel Xeon).", "r²SCAN+rVV10 points of a first look at a cluster, in the DFT code, 6 runs (102 atoms): 83 to 274 s each on 8 vCPUs (AMD EPYC, AMD EPYC 9755, Intel Xeon).", "r²SCAN+rVV10 points of a first look at a cluster (first steps chosen on PET-MAD-S v1.6.0, corrected to them), in the DFT code, 7 runs (102 atoms): 126 to 267 s each on 8 vCPUs (AMD EPYC, AMD EPYC 9755, Intel Xeon).", "r²SCAN+rVV10 points of a first look at a cluster (first steps chosen on PET-OMat-S v1.0.0, corrected to them), in the DFT code, 7 runs (102 atoms): 114 to 386 s each on 8 vCPUs (AMD EPYC, Intel Xeon).", "r²SCAN+rVV10 points that relax a cluster, in the DFT code (102 atoms): 38 s on 8 vCPUs (AMD EPYC).", "r²SCAN+rVV10 points that relax a cluster (first steps chosen on PET-OMat-S v1.0.0, corrected to them), in the DFT code, 3 runs (102 atoms): 90 to 285 s each on 8 vCPUs (AMD EPYC 9755, Intel Xeon).", "r²SCAN+rVV10 points that relax a cluster (first steps chosen on PET-MAD-S v1.6.0, corrected to them), in the DFT code (102 atoms): 165 s on 8 vCPUs (AMD EPYC).", "r²SCAN+rVV10 points that relax a cluster, with the search for lower states, in the DFT code (102 atoms): 188 s on 16 vCPUs (AMD EPYC).", "r²SCAN+rVV10 points that relax a cluster, with the search for lower states (first steps chosen on PET-OMat-S v1.0.0, corrected to them), in the DFT code (102 atoms): 567 s on 16 vCPUs (AMD EPYC).", "r²SCAN+rVV10 points that relax a cluster, with the search for lower states (first steps chosen on PET-MAD-S v1.6.0, corrected to them), in the DFT code, 2 runs (102 atoms): 237 to 689 s each on 16 vCPUs (AMD EPYC, Intel Xeon).", "PBEsol points that relax a cluster, with the search for lower states, in the DFT code (102 atoms): 95 s on 16 vCPUs (AMD EPYC).", "rev-vdW-DF2 points that relax a cluster, with the search for lower states, in the DFT code (102 atoms): 150 s on 16 vCPUs (AMD EPYC).", "HSE06+D3(BJ) single point of a cluster on its slab, with the search for lower states, in the DFT code, 2 runs (102 atoms): 1,032 to 2,337 s each on 32 vCPUs (AMD EPYC, AMD EPYC 9755).", "r²SCAN+rVV10 single points of a cluster lifted off its slab, with the search for lower states, in the DFT code, 2 runs (6 atoms): 169 to 242 s each on 8 vCPUs (Intel Xeon).", "PBEsol points that relax a cluster, with the search for lower states (first steps chosen on PET-MAD-S v1.6.0, corrected to them), in the DFT code (102 atoms): 140 s on 16 vCPUs (AMD EPYC).", "rev-vdW-DF2 points that relax a cluster, with the search for lower states (first steps chosen on PET-MAD-S v1.6.0, corrected to them), in the DFT code (102 atoms): 227 s on 16 vCPUs (Intel Xeon)."]}